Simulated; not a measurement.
{"material": "Fm-3m Rh₂P(111) on F-43m BAs(111)B", "family": "metals on semiconductors and insulators", "design": {"substrate": "BAs", "film": "Rh2P", "fit": 1}, "method": "One abrupt interface between two stoichiometric slabs in vacuum, at 0 K, with the film strained to the substrate. Each crystal was relaxed beforehand in r²SCAN+rVV10 in VASP. The learned potential PET-MAD ranked its faces and endings, and with D3 chose the arrangement, and but for a ferromagnet set the film's thinning and inner displacements and each slab's far face, which DFT holds as they are. r²SCAN+rVV10 in our DFT code (PAW, 480 eV, dipole correction) relaxed up to 6 Å on each side of the interface, and the same atoms of each slab alone, for up to three pairs of endings. The values are those of the pair with the highest work of separation less what its two cuts cost in the potential. Band edges are those of the unstrained bulk crystals in HSE06, plus any spin–orbit shift from r²SCAN in VASP, lined up by the atoms' potentials in each slab's middle, and followed to the interface along any field there.", "check_against_measurements": {"summary": "The barriers were compared with published measurements on 249 pairs, whatever face was measured and with a pair's two barriers related by its measured gap, and were 0.45 eV off for electrons and 0.53 for holes (root mean square), with the largest misses on wide gaps. Their differences between two substrates under one metal beat predicting none, though for electrons only narrowly without the gaps of over 5 eV, but those between two metals on one substrate didn't: they were 0.44 eV off against 0.38, though 70% of those measured at 0.2 eV or more had the right sign. The works were compared with those of 62 pairs, mostly from liquid drops on ceramics or glass and then raised by 28% (the median by which the solid metals' calculated surface energies exceed their liquids' measured surface tensions), and were 0.76 J/m² too high on average, most of all on nitrides, SiC and diamond, and their differences were worse than predicting none (1.04 against 0.54 J/m²). The dipole is unchecked. Where two metals' barriers were calculated to differ by 0.65 eV or more, the measured difference was typically a third of that, so a ranking of metals is the calculation's, and may not hold in real contacts. The 25 electron barriers that were calculated at 0.6 eV or less, with 1.5 eV or more for holes, were 0.5 eV too low on average. About a fifth of the library was added after this comparison: most of its magnets, ordered alloys and semimetals, every crystal of over 24 atoms, and those with Pr, Nd or a noble gas. Eleven electron barriers with those metals, seven of them Cr's, were then 0.77 eV off, or 0.43 without Cr on BN, which was 2.2 eV too low. Three more were stopped unfinished.", "properties": {"electron barrier": {"bar": "missed, with an error in a change of substrate of 0.63 eV, against a bar of 0.40 and 1.31 for predicting no change", "least_change_taken_as_resolved": "0.65 eV"}, "hole barrier": {"bar": "missed, with an error in a change of substrate of 0.80 eV, against a bar of 0.40 and 1.71 for predicting no change", "least_change_taken_as_resolved": "0.8 eV"}}, "failed": {"a barrier's change between two metals on one substrate": "an error of 0.44 eV, against a bar of 0.40 and 0.38 for predicting no change", "work of separation": "an error in a change of 1.04 J/m², against a bar of 0.45 and 0.54 for predicting no change"}}, "known_limit": "Against measurements of liquid metals on crystals with a gap, this method's works of separation did worse than predicting no change. They are those of ideal, clean faces, and can be many times the measured ones, above all on diamond, SiC and nitrides. Where a line on other endings gives only their values, their warnings weren't printed. Such an ending may have a field, charge in its bands, next to no gap or rearranged atoms, as about half of those in a test of junctions did. Our DFT code often warns that a k-mesh, which is shifted off Γ, lacks the crystal's symmetry. For 107 bulk crystals with that warning, the HSE06 gaps were within 0.1 eV of VASP's. Its effect on the slabs is untested.", "warnings": ["Nothing tests whether the two crystals would react, or whether this interface could be grown. Other faces, endings or oxygen contents can give very different values."], "caution": "Some of these results are doubtful; see the notes after them.", "substrate": {"formula": "BAs", "space_group": "F-43m", "lattice_lengths_A": [4.78, 4.78, 4.78], "face": "(111)B", "cells_in_the_ending": 4, "outer_planes_before_relaxing": "B, As₄ at 2.1 Å, B₄ at 2.8 Å", "hse06_gap_eV": 1.75, "spin_orbit_coupling_included": true, "bare_ionisation_energy_eV": 5.31, "bare_electron_affinity_eV": 3.56}, "film": {"formula": "Rh2P", "space_group": "Fm-3m", "lattice_lengths_A": [5.498, 5.498, 5.498], "face": "(111)", "cells_in_the_ending": 1, "outer_planes_before_relaxing": "Rh, P at 0.8 Å, Rh at 1.6 Å", "bare_work_function_eV": 4.7}, "fit": "3 cells of Rh₂P(111) on 4 of BAs(111)B, with [11-2] along [10-1], in 39.6 Å² and 100 atoms; the film is strained by +0.4% and +0.4% in the plane and −0.3% along its normal", "values": {"electron_barrier_eV": 1.56, "hole_barrier_eV": 0.2, "work_of_separation_J_per_m2": 2.24, "shortest_distance_across_A": 2.11, "interface_dipole_eV": -0.42}, "standard_errors": {"electron_barrier_eV": 0.2, "hole_barrier_eV": 0.2}, "definitions": {"electron_barrier_eV": "The substrate's conduction edge less the Fermi level.", "hole_barrier_eV": "The Fermi level less the substrate's valence edge.", "work_of_separation_J_per_m2": "The energy to part the interface into two relaxed slabs, with the film still strained.", "shortest_distance_across_A": "The shortest distance between an atom of the substrate and one of the film.", "interface_dipole_eV": "How far joining raises the film's levels against the substrate's, from where a common vacuum level puts them.", "standard_errors": "Rough allowances for tied endings, a field in a slab or charge in r²SCAN's bands. They aren't statistical, and leave out the method's own error."}, "search": ["the learned potential PET-MAD, with D3's dispersion, relaxed 32 placings of 2 pairs of endings, and has a work of separation of 2.49 J/m² for this one", "BAs(111)B is made neutral by a partly filled outer plane, and ends, before relaxing and in 4 cells of its face, in B, As₄ at 2.1 Å, B₄ at 2.8 Å", "Rh₂P ends, before relaxing and in one cell of its face, in Rh, P at 0.8 Å, Rh at 1.6 Å"], "other_endings": ["in the same DFT with BAs ending in As₃, B₄ at 0.7 Å, As₄ at 2.8 Å, which ranks 0.40 J/m² behind: electron barrier 1.35 eV, hole barrier 0.40 eV, dipole −0.87 eV and work of separation 1.83 J/m²"], "bonding": "shortest distance across 2.11 Å (P–B, the film's atom first); contacts within 1.17 times their covalent radii and 0.7 Å of both atoms' shortest: P–B 2.5 per nm² at 2.11 Å, Rh–B 7.6 per nm² at 2.13–2.18 Å, Rh–As 7.6 per nm² at 2.51–2.58 Å", "structure": {"cell_A": [[6.761, 0.0, 0.0], [-3.38, 5.855, 0.0], [0.0, 0.0, 46.08]], "symbols": "B B B As As As As B B B B As As As As B B B B As As As As B B B B As As As As B B B B As As As As B B B B As As As As B B B B As As As As B B B B As As As As B Rh P Rh Rh P Rh Rh P Rh Rh P Rh Rh P Rh Rh P Rh Rh P Rh Rh P Rh Rh P Rh Rh P Rh Rh P Rh Rh P Rh", "substrate_atoms": 64, "positions_from_the_learned_potential_A": [[0.07, 3.87, 6.62], [1.69, 1.06, 6.62], [3.32, 3.87, 6.62], [3.5, 1.89, 6.76], [1.69, 5.02, 6.76], [-0.11, 1.89, 6.76], [-1.69, 4.88, 6.82], [1.69, 4.89, 8.91], [3.39, 1.95, 8.91], [-1.69, 4.88, 8.96], [-0.0, 1.95, 8.91], [-1.69, 2.93, 9.61], [-0.0, 0.0, 9.61], [1.69, 2.93, 9.6], [3.39, 0.0, 9.61], [0.0, 0.0, 11.67], [-1.69, 2.93, 11.67], [3.38, -0.0, 11.67], [1.69, 2.93, 11.67], [0.0, 3.9, 12.36], [1.69, 0.98, 12.36], [3.38, 3.9, 12.36], [5.07, 0.98, 12.36], [1.69, 0.98, 14.43], [0.0, 3.9, 14.43], [5.07, 0.98, 14.43], [3.38, 3.9, 14.43], [1.69, 4.88, 15.12], [3.38, 1.95, 15.12], [-1.69, 4.88, 15.12], [0.0, 1.95, 15.12], [3.38, 1.95, 17.19], [1.69, 4.88, 17.19], [0.0, 1.95, 17.19], [-1.69, 4.88, 17.19], [0.0, 0.0, 17.88], [-1.69, 2.93, 17.88], [3.38, -0.0, 17.88], [1.69, 2.93, 17.88], [-1.69, 2.93, 19.95], [-0.0, 0.0, 19.95], [1.69, 2.93, 19.95], [3.38, -0.0, 19.95], [1.69, 0.98, 20.64], [0.0, 3.9, 20.64], [5.07, 0.98, 20.64], [3.38, 3.9, 20.64], [0.01, 3.92, 22.7], [1.67, 0.97, 22.7], [3.39, 3.88, 22.71], [5.06, 0.97, 22.69], [3.36, 1.92, 23.41], [1.72, 4.89, 23.39], [-0.03, 1.97, 23.36], [-1.69, 4.88, 23.41], [1.75, 4.9, 25.46], [3.37, 1.87, 25.5], [-1.69, 4.87, 25.48], [-0.05, 1.98, 25.4], [5.0, 2.92, 26.18], [0.06, 0.09, 26.21], [1.68, 2.93, 26.06], [0.05, 5.75, 26.22], [1.11, 2.87, 27.97], [-1.67, 4.83, 39.46], [2.84, 0.92, 38.75], [0.58, 0.93, 37.94], [2.84, 0.93, 36.38], [0.58, 0.93, 35.59], [-1.67, 4.83, 34.82], [0.58, 0.92, 33.24], [-1.67, 4.82, 32.46], [2.83, 0.94, 31.67], [-1.68, 4.83, 30.12], [2.84, 0.92, 29.32], [0.58, 0.91, 28.56], [5.09, 0.92, 39.46], [-0.54, 2.88, 38.75], [3.96, 2.88, 37.94], [-0.54, 2.88, 36.38], [3.96, 2.88, 35.59], [5.09, 0.93, 34.82], [3.98, 2.88, 33.23], [5.09, 0.93, 32.46], [-0.52, 2.87, 31.64], [5.08, 0.92, 30.1], [-0.61, 2.87, 29.26], [4.0, 2.89, 28.49], [1.71, 2.88, 39.46], [2.84, 4.83, 38.75], [0.58, 4.83, 37.94], [2.84, 4.83, 36.38], [0.58, 4.83, 35.59], [1.71, 2.88, 34.82], [0.58, 4.83, 33.23], [1.71, 2.88, 32.49], [2.82, 4.82, 31.67], [1.76, 2.88, 30.04], [2.85, 4.82, 29.32], [0.56, 4.84, 28.56]], "relaxed_positions_A": [[0.07, 3.87, 6.62], [1.69, 1.06, 6.62], [3.32, 3.87, 6.62], [3.5, 1.89, 6.76], [1.69, 5.02, 6.76], [-0.11, 1.89, 6.76], [-1.69, 4.88, 6.82], [1.69, 4.89, 8.91], [3.39, 1.95, 8.91], [-1.69, 4.88, 8.96], [-0.0, 1.95, 8.91], [-1.69, 2.93, 9.61], [-0.0, 0.0, 9.61], [1.69, 2.93, 9.6], [3.39, 0.0, 9.61], [0.0, 0.0, 11.67], [-1.69, 2.93, 11.67], [3.38, 0.0, 11.67], [1.69, 2.93, 11.67], [0.0, 3.9, 12.36], [1.69, 0.98, 12.36], [3.38, 3.9, 12.36], [5.07, 0.98, 12.36], [1.69, 0.98, 14.43], [0.0, 3.9, 14.43], [5.07, 0.98, 14.43], [3.38, 3.9, 14.43], [1.69, 4.88, 15.12], [3.38, 1.95, 15.12], [-1.69, 4.88, 15.12], [0.0, 1.95, 15.12], [3.38, 1.95, 17.19], [1.69, 4.88, 17.19], [0.0, 1.95, 17.19], [-1.69, 4.88, 17.19], [0.0, 0.0, 17.88], [-1.69, 2.93, 17.88], [3.38, 0.0, 17.88], [1.69, 2.93, 17.88], [-1.69, 2.93, 19.95], [0.0, 0.0, 19.95], [1.69, 2.93, 19.95], [3.38, 0.0, 19.95], [1.69, 0.98, 20.64], [0.0, 3.9, 20.64], [5.07, 0.98, 20.64], [3.38, 3.9, 20.64], [0.01, 3.92, 22.71], [1.67, 0.97, 22.71], [3.39, 3.89, 22.71], [5.06, 0.98, 22.69], [3.37, 1.92, 23.41], [1.72, 4.89, 23.39], [-0.03, 1.97, 23.37], [-1.69, 4.88, 23.41], [1.77, 4.91, 25.46], [3.37, 1.87, 25.51], [-1.68, 4.88, 25.49], [-0.05, 1.99, 25.42], [4.99, 2.93, 26.17], [0.07, 0.09, 26.21], [1.68, 2.93, 26.06], [0.05, 5.74, 26.22], [1.08, 2.88, 27.97], [-1.66, 4.83, 39.52], [2.84, 0.93, 38.81], [0.59, 0.93, 38.0], [2.85, 0.93, 36.44], [0.59, 0.93, 35.65], [-1.66, 4.83, 34.87], [0.58, 0.91, 33.29], [-1.66, 4.82, 32.5], [2.82, 0.94, 31.72], [-1.69, 4.82, 30.16], [2.85, 0.92, 29.37], [0.6, 0.9, 28.59], [5.1, 0.93, 39.52], [-0.54, 2.88, 38.81], [3.97, 2.88, 38.0], [-0.53, 2.88, 36.44], [3.97, 2.88, 35.65], [5.1, 0.93, 34.87], [3.99, 2.88, 33.28], [5.1, 0.93, 32.5], [-0.49, 2.87, 31.66], [5.08, 0.93, 30.15], [-0.58, 2.87, 29.26], [4.05, 2.89, 28.49], [1.72, 2.88, 39.52], [2.84, 4.83, 38.81], [0.59, 4.83, 38.0], [2.85, 4.83, 36.44], [0.59, 4.83, 35.65], [1.72, 2.88, 34.87], [0.58, 4.84, 33.29], [1.71, 2.87, 32.53], [2.82, 4.81, 31.72], [1.79, 2.88, 30.04], [2.84, 4.84, 29.37], [0.57, 4.85, 28.59]], "largest_force_eV_per_A": 0.022}, "notes_on_the_results": {"warnings": ["Alone, the slab of BAs has states deep in its gap, as a face that isn't fully reconstructed does. Its bare levels, the dipole and the work may therefore be far from a real surface's.", "The Fermi level has reached r²SCAN's own valence band, whose carriers hold it back, so the barriers are less sure. The edges are read just behind the relaxed atoms."]}, "run_times": ["structure search with the learned potential PET-MAD and D3 (100 atoms): 230 s on 16 vCPUs (AMD EPYC).", "r²SCAN+rVV10 potentials and edges of a bulk crystal in our DFT code (2 atoms): 4 s on 16 vCPUs (AMD EPYC).", "HSE06 band edges of a bulk crystal in our DFT code (2 atoms): 8 s on 16 vCPUs (Intel Xeon).", "r²SCAN+rVV10 relaxation of a slab in our DFT code, 5 runs (36 to 100 atoms): 82 to 325 s each on 16 vCPUs (AMD EPYC, Intel Xeon).", "r²SCAN+rVV10 single point of a slab in our DFT code, 5 runs (36 to 100 atoms): 29 to 427 s each on 16 vCPUs (AMD EPYC, Intel Xeon)."]}